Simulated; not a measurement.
{"material": "I222 Ag₂BaSnS₄(010) on Pmn2₁ Ag₃PSe₄(010)", "family": "junctions of semiconductors and insulators", "design": {"substrate": "Ag3PSe4", "film": "Ag2BaSnS4", "fit": 1}, "method": "One abrupt interface between two stoichiometric slabs in vacuum, at 0 K, with the film strained to the substrate. Indices are on the axes of each space group's standard setting. Each crystal was relaxed beforehand in r²SCAN+rVV10 in VASP. The learned potential PET-MAD ranked its faces and endings, and with D3 chose the arrangement, and but for magnetic metals and some other magnets set the film's thinning and inner displacements and each slab's far face, which DFT holds as they are. r²SCAN+rVV10 in our DFT code (PAW, 480 eV, dipole correction) relaxed up to 6 Å on each side of the interface, and the same atoms of each slab alone, for up to three pairs of endings. The values are those of the pair with the highest work of separation less the cost of its two cuts, which is the potential's less what the bare slabs gain in DFT. Band edges are those of the unstrained bulk crystals in HSE06, plus any spin–orbit shift from r²SCAN in VASP, lined up by the atoms' potentials in each slab's middle, and followed to the interface along any field there.", "check_against_measurements": {"summary": "The valence offsets were compared with published measurements on 103 pairs, whatever face was measured, and the conduction offsets on 40, many of them derived from measured gaps. They were 0.91 and 0.93 eV off (root mean square). Half of the valence offsets were within 0.38 eV, but 19 missed by over 1 eV, and the worst by 3.9 eV. Sorted afterwards, those with a face that is said to be made neutral by a partly filled plane, or with a warning of a field, did no better than predicting no change, and those with a gap of over 6 eV were about 1.2 eV off. The work and the dipole are unchecked. About a fifth of the library was added after this comparison: most of its magnets, ordered alloys and semimetals, every crystal of over 24 atoms, and those with Pr, Nd or a noble gas.", "properties": {"valence offset": {"bar": "missed, with a mean error in a change of 0.92 eV, against a bar of 0.35 and 1.76 for predicting no change", "least_change_taken_as_resolved": "0.95 eV"}, "conduction offset": {"bar": "missed, with a mean error in a change of 0.70 eV, against a bar of 0.35 and 1.42 for predicting no change", "least_change_taken_as_resolved": "0.95 eV"}}}, "warnings": ["Nothing tests how far the two crystals would react in time, or whether this interface could be grown. Other faces, endings or oxygen contents can give very different values."], "substrate": {"formula": "Ag3PSe4", "space_group": "Pmn2_1", "lattice_lengths_A": [7.972, 7.166, 6.817], "face": "(010)", "cells_in_the_ending": 1, "outer_planes_before_relaxing": "Se₂, Ag₂ at 0.3 Å, PSe at 1.1 Å, Ag at 1.4 Å", "on_the_relaxed_bare_face": "each element's outermost atom lies at a depth of 0.0 Å for Se, 1.1 Å for Ag and 1.2 Å for P", "hse06_gap_eV": 1.33, "r2scan_rvv10_gap_without_spin_orbit_coupling_eV": 0.7, "spin_orbit_coupling_included": true, "bare_ionisation_energy_eV": 5.78, "bare_electron_affinity_eV": 4.45}, "film": {"formula": "Ag2BaSnS4", "space_group": "I222", "lattice_lengths_A": [6.845, 7.15, 8.089], "face": "(010)", "cells_in_the_ending": 1, "outer_planes_before_relaxing": "S₂, Ag₂BaSn at 1.4 Å, S₂ at 2.8 Å", "on_the_relaxed_bare_face": "each element's outermost atom lies at a depth of 0.0 Å for S, 1.3 Å for Sn, 1.4 Å for Ag and 1.6 Å for Ba", "note": "The lattice lengths are the unstrained crystal's, and the bare levels the strained film's.", "hse06_gap_eV": 1.32, "r2scan_rvv10_gap_without_spin_orbit_coupling_eV": 0.72, "spin_orbit_coupling_included": true, "bare_ionisation_energy_eV": 5.43, "bare_electron_affinity_eV": 4.11}, "fit": "1 cell of Ag₂BaSnS₄(010) on 1 of Ag₃PSe₄(010), with [100] along [001], in 54.3 Å² and 120 atoms; the film is strained by −0.4% and −1.5% in the plane and +1.2% along its normal", "values": {"valence_offset_eV": 0.42, "conduction_offset_eV": 0.41, "work_of_separation_J_per_m2": 0.36, "shortest_distance_across_A": 2.62, "interface_dipole_eV": 0.07, "alignment": "staggered (type II), with the lower conduction edge in Ag₃PSe₄ and the higher valence edge in Ag₂BaSnS₄"}, "standard_errors": {}, "definitions": {"valence_offset_eV": "The film's valence edge less the substrate's.", "conduction_offset_eV": "The film's conduction edge less the substrate's.", "work_of_separation_J_per_m2": "The energy to part the interface into two relaxed slabs, with the film still strained.", "shortest_distance_across_A": "The shortest distance between an atom of the substrate and one of the film.", "interface_dipole_eV": "How far joining raises the film's levels against the substrate's, from where a common vacuum level puts them."}, "search": ["the learned potential PET-MAD, with D3's dispersion, relaxed 32 placings, and has a work of separation of 0.34 J/m² for this one", "Ag₃PSe₄ ends, before relaxing and in one cell of its face, in Se₂, Ag₂ at 0.3 Å, PSe at 1.1 Å, Ag at 1.4 Å", "Ag₂BaSnS₄ ends, before relaxing and in one cell of its face, in S₂, Ag₂BaSn at 1.4 Å, S₂ at 2.8 Å", "Ag₂BaSnS₄ is chiral, and the search may have laid it in either hand"], "other_endings": [], "bonding": "shortest distance across 2.62 Å (S–Ag, the film's atom first); contacts within 1.17 times their covalent radii and 0.7 Å of both atoms' shortest: S–Ag 1.8 per nm² at 2.62 Å, Ag–Se 1.8 per nm² at 2.83 Å", "structure": {"cell_A": [[6.817, 0.0, 0.0], [0.0, 7.972, 0.0], [0.0, 0.0, 67.2]], "symbols": "Se Se Ag Ag Se P Ag Se Se Ag P Se Ag Ag Se Se Se Se Ag Ag Se P Ag Se Se Ag P Se Ag Ag Se Se Se Se Ag Ag Se P Ag Se Se Ag P Se Ag Ag Se Se Se Se Ag Ag Se P Ag Se Se Ag P Se Ag Ag Se Se S S Ag Ag Ba Sn S S S S Ag Ag Ba Sn S S S S Ag Ag Ba Sn S S S S Ag Ag Ba Sn S S S S Ag Ag Ba Sn S S S S Ag Ag Ba Sn S S S S Ag Ag Ba Sn S S", "substrate_atoms": 64, "positions_from_the_learned_potential_A": [[3.83, 1.78, 7.03], [3.83, 6.2, 7.02], [6.08, 2.12, 8.17], [6.08, 5.84, 8.16], [0.91, 7.96, 8.01], [3.14, 0.0, 8.17], [3.67, 3.99, 8.53], [0.8, 3.98, 9.06], [4.06, 0.0, 10.23], [6.8, 7.97, 10.5], [6.62, 3.99, 11.04], [4.39, 3.98, 11.06], [3.01, 1.81, 11.79], [3.01, 6.17, 11.79], [0.47, 2.17, 12.12], [0.47, 5.8, 12.12], [3.88, 1.82, 14.33], [3.88, 6.16, 14.33], [6.42, 2.18, 14.66], [6.42, 5.79, 14.66], [0.98, 0.0, 15.41], [3.2, 0.0, 15.45], [3.41, 3.99, 15.77], [0.72, 3.99, 16.15], [4.13, 0.0, 17.47], [6.81, 0.0, 17.84], [6.6, 3.99, 18.17], [4.38, 3.99, 18.21], [3.01, 1.81, 18.96], [3.01, 6.17, 18.96], [0.47, 2.17, 19.29], [0.47, 5.8, 19.29], [3.88, 1.82, 21.5], [3.88, 6.16, 21.5], [6.42, 2.18, 21.82], [6.42, 5.79, 21.82], [0.98, 0.0, 22.57], [3.2, 0.0, 22.62], [3.41, 3.99, 22.94], [0.72, 3.99, 23.32], [4.13, 0.0, 24.63], [6.81, 0.0, 25.01], [6.6, 3.99, 25.33], [4.38, 3.99, 25.38], [3.01, 1.81, 26.12], [3.01, 6.17, 26.12], [0.47, 2.17, 26.45], [0.47, 5.8, 26.45], [3.88, 1.82, 28.66], [3.88, 6.16, 28.66], [6.42, 2.18, 28.99], [6.42, 5.79, 28.99], [0.98, 0.0, 29.79], [3.21, 7.97, 29.77], [3.45, 3.97, 30.15], [0.73, 4.01, 30.5], [4.2, 7.97, 31.77], [0.18, 0.32, 32.29], [6.59, 4.16, 32.51], [4.38, 4.0, 32.57], [2.69, 1.87, 32.63], [2.95, 6.22, 33.25], [0.52, 2.47, 33.81], [0.38, 5.99, 33.65], [3.92, 0.52, 60.17], [1.27, 5.42, 60.18], [6.14, 5.5, 58.74], [5.88, 0.43, 58.75], [2.59, 2.97, 58.62], [2.6, 6.96, 58.91], [1.13, 0.33, 57.48], [4.06, 5.61, 57.48], [0.6, 4.35, 56.47], [4.6, 1.6, 56.47], [2.57, 1.45, 55.12], [2.63, 4.48, 55.12], [6.0, 6.96, 55.13], [6.01, 2.97, 55.09], [4.62, 4.34, 53.7], [0.58, 1.59, 53.7], [3.99, 0.37, 52.87], [1.21, 5.58, 52.88], [6.0, 5.45, 51.48], [6.01, 0.49, 51.48], [2.6, 2.97, 51.48], [2.6, 6.96, 51.48], [1.21, 0.36, 50.08], [3.98, 5.58, 50.08], [0.58, 4.35, 49.25], [4.62, 1.59, 49.26], [2.6, 1.46, 47.86], [2.6, 4.47, 47.86], [6.0, 6.96, 47.86], [6.01, 2.97, 47.86], [4.62, 4.34, 46.46], [0.58, 1.59, 46.46], [3.99, 0.37, 45.64], [1.21, 5.58, 45.64], [6.0, 5.45, 44.24], [6.01, 0.49, 44.24], [2.6, 2.97, 44.24], [2.6, 6.96, 44.24], [1.21, 0.36, 42.84], [3.98, 5.58, 42.84], [0.58, 4.35, 42.02], [4.62, 1.59, 42.02], [2.6, 1.47, 40.64], [2.58, 4.45, 40.6], [6.0, 6.94, 40.6], [5.97, 3.0, 40.62], [4.58, 4.35, 39.21], [0.59, 1.61, 39.26], [4.06, 0.39, 38.36], [1.02, 5.51, 38.23], [6.27, 5.63, 36.27], [6.12, 0.43, 37.08], [2.54, 2.96, 37.02], [2.64, 6.88, 37.09], [1.3, 0.37, 35.72], [3.89, 5.46, 35.63]], "relaxed_positions_A": [[3.83, 1.78, 7.03], [3.83, 6.2, 7.02], [6.08, 2.12, 8.17], [6.08, 5.84, 8.16], [0.91, 7.96, 8.01], [3.14, 0.0, 8.17], [3.67, 3.99, 8.53], [0.8, 3.98, 9.06], [4.06, 0.0, 10.23], [6.8, 7.97, 10.5], [6.62, 3.99, 11.04], [4.39, 3.98, 11.06], [3.01, 1.81, 11.79], [3.01, 6.17, 11.79], [0.47, 2.17, 12.12], [0.47, 5.8, 12.12], [3.88, 1.82, 14.33], [3.88, 6.16, 14.33], [6.42, 2.18, 14.66], [6.42, 5.79, 14.66], [0.98, 0.0, 15.41], [3.2, 0.0, 15.45], [3.41, 3.99, 15.77], [0.72, 3.99, 16.15], [4.13, 0.0, 17.47], [6.81, 0.0, 17.84], [6.6, 3.99, 18.17], [4.38, 3.99, 18.21], [3.01, 1.81, 18.96], [3.01, 6.17, 18.96], [0.47, 2.17, 19.29], [0.47, 5.8, 19.29], [3.88, 1.82, 21.5], [3.88, 6.16, 21.5], [6.42, 2.18, 21.82], [6.42, 5.79, 21.82], [0.98, 0.0, 22.57], [3.2, 0.0, 22.62], [3.41, 3.99, 22.94], [0.72, 3.99, 23.32], [4.13, 0.0, 24.63], [6.81, 0.0, 25.01], [6.6, 3.99, 25.33], [4.38, 3.99, 25.38], [3.01, 1.81, 26.12], [3.01, 6.17, 26.12], [0.47, 2.17, 26.45], [0.47, 5.8, 26.45], [3.88, 1.82, 28.66], [3.88, 6.16, 28.66], [6.42, 2.18, 28.99], [6.42, 5.79, 28.99], [0.97, -0.0, 29.8], [3.2, 7.97, 29.79], [3.43, 3.98, 30.1], [0.73, 4.01, 30.49], [4.19, 7.95, 31.79], [0.14, 0.35, 32.29], [6.58, 4.17, 32.5], [4.37, 3.98, 32.52], [2.69, 1.86, 32.66], [2.96, 6.18, 33.29], [0.5, 2.5, 33.8], [0.37, 6.01, 33.63], [3.92, 0.52, 60.17], [1.28, 5.42, 60.17], [6.14, 5.5, 58.74], [5.88, 0.43, 58.75], [2.59, 2.97, 58.62], [2.6, 6.95, 58.9], [1.13, 0.33, 57.48], [4.06, 5.61, 57.48], [0.6, 4.35, 56.46], [4.6, 1.6, 56.47], [2.57, 1.45, 55.11], [2.63, 4.48, 55.11], [6.0, 6.96, 55.13], [6.01, 2.97, 55.09], [4.62, 4.34, 53.69], [0.58, 1.59, 53.69], [3.99, 0.36, 52.87], [1.21, 5.58, 52.87], [6.01, 5.45, 51.47], [6.01, 0.49, 51.47], [2.6, 2.97, 51.47], [2.6, 6.95, 51.48], [1.21, 0.36, 50.07], [3.99, 5.58, 50.07], [0.58, 4.35, 49.25], [4.62, 1.59, 49.26], [2.6, 1.46, 47.86], [2.6, 4.47, 47.85], [6.01, 6.96, 47.85], [6.01, 2.97, 47.86], [4.62, 4.34, 46.46], [0.58, 1.59, 46.46], [3.99, 0.36, 45.63], [1.21, 5.58, 45.64], [6.01, 5.45, 44.24], [6.01, 0.49, 44.24], [2.6, 2.97, 44.24], [2.6, 6.95, 44.24], [1.21, 0.36, 42.84], [3.99, 5.58, 42.84], [0.58, 4.35, 42.01], [4.62, 1.59, 42.02], [2.59, 1.47, 40.65], [2.58, 4.44, 40.6], [6.01, 6.94, 40.62], [5.97, 3.0, 40.62], [4.58, 4.35, 39.2], [0.59, 1.62, 39.26], [4.07, 0.38, 38.36], [1.01, 5.51, 38.23], [6.26, 5.63, 36.28], [6.14, 0.42, 37.1], [2.54, 2.95, 37.03], [2.65, 6.87, 37.09], [1.32, 0.35, 35.72], [3.89, 5.45, 35.63]], "largest_force_eV_per_A": 0.025}, "run_times": ["structure search with the learned potential PET-MAD and D3 (120 atoms): 141 s on 16 vCPUs (Intel Xeon).", "r²SCAN+rVV10 potentials and edges of a bulk crystal in our DFT code, 2 runs (8 to 16 atoms): 7 to 12 s each on 16 vCPUs (AMD EPYC).", "HSE06 band edges of a bulk crystal in our DFT code, 2 runs (8 to 16 atoms): 9 to 16 s each on 16 vCPUs (AMD EPYC).", "r²SCAN+rVV10 relaxation of a slab in our DFT code, 3 runs (56 to 120 atoms): 69 to 339 s each on 16 vCPUs (AMD EPYC, Intel Xeon).", "r²SCAN+rVV10 single point of a slab in our DFT code, 3 runs (56 to 120 atoms): 63 to 310 s each on 16 vCPUs (AMD EPYC)."]}